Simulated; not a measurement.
{"material": "amorphous Si₅₅Y₃₅Ta₁₀ oxynitride with 10% N", "family": "silicate, aluminate and oxynitride glasses", "design": {"Al": 0, "Mg": 0, "Sr": 0, "La": 0, "Y": 35, "Sc": 0, "Ta": 10, "Ti": 0, "nitrogen": 10}, "nominal_atomic_percent": {"Si": 19.74, "Y": 12.56, "Ta": 3.59, "O": 57.69, "N": 6.41}, "method": "One small cell of this glass, which a learned potential quenched from the melt. r²SCAN in the DFT code relaxed the atoms without spin, in a cell whose volume the potential had set, and HSE06 was run on the result. A gap lies between a cell's highest filled and lowest empty levels at Γ, so tail and defect states count. The formation energy is from the elements' crystals and O₂ and N₂ molecules, with no correction. The quench is many orders of magnitude faster than any real melt's, and the glass has no hydrogen or pores, so a deposited film may be denser or lighter. This composition may crystallise, unmix or lose nitrogen when it is really melted.", "check_against_measurements": "None of these values has been checked against measurements.", "atoms_in_the_cell": {"N": 5, "O": 45, "Si": 15, "Ta": 3, "Y": 10}, "shows_crystalline_order": false, "formation_energy_ev_per_atom": -3.019, "r2scan_gap_ev": 3.43, "hse06_gap_ev": 4.423, "relaxation": {"converged": true, "steps": 11, "energy_change_ev": -0.149, "largest_force_left_ev_per_angstrom": 0.07}, "structure_from_the_learned_potential": {"cubic_cell_side_angstrom": 10.233, "positions_angstrom": {"N": [[10.162, 9.212, 4.292], [4.646, 1.929, 9.179], [3.678, 8.984, 10.18], [6.671, 4.059, 9.175], [4.776, 0.503, 1.931]], "O": [[6.974, 1.678, 0.008], [2.356, 3.193, 0.988], [1.957, 1.881, 8.374], [5.443, 6.452, 8.727], [6.567, 9.647, 7.676], [2.006, 4.297, 5.682], [6.569, 7.645, 3.022], [5.253, 8.544, 5.518], [0.702, 1.367, 3.494], [3.781, 2.38, 6.621], [7.042, 6.221, 0.647], [6.533, 8.792, 0.822], [3.461, 7.617, 7.689], [9.766, 6.301, 2.646], [2.309, 0.57, 1.532], [5.678, 3.696, 5.006], [5.823, 0.99, 5.644], [9.979, 4.902, 4.859], [10.02, 0.437, 10.116], [0.24, 7.947, 0.725], [3.51, 2.977, 3.671], [4.671, 6.746, 1.48], [0.307, 5.547, 0.043], [3.844, 6.43, 3.962], [2.044, 6.253, 1.929], [7.615, 9.471, 5.172], [1.343, 6.877, 5.889], [3.11, 8.553, 2.642], [9.342, 3.063, 1.733], [9.439, 8.756, 7.007], [7.641, 5.073, 3.832], [7.871, 2.86, 6.014], [0.206, 5.118, 7.48], [2.17, 10.205, 5.451], [7.232, 1.895, 3.711], [8.566, 0.436, 1.901], [10.143, 1.33, 5.898], [8.572, 7.109, 5.048], [9.553, 2.676, 9.017], [1.392, 8.891, 8.496], [8.078, 6.156, 8.443], [3.028, 5.118, 8.608], [4.448, 5.509, 6.391], [5.143, 3.245, 1.199], [3.637, 10.157, 7.803]], "Si": [[3.513, 9.699, 1.453], [6.259, 9.695, 6.12], [6.211, 7.341, 1.459], [0.518, 6.476, 1.355], [0.867, 5.373, 6.005], [2.99, 8.886, 8.684], [0.743, 0.396, 4.819], [6.772, 5.726, 9.349], [3.514, 1.574, 8.029], [5.78, 2.879, 9.956], [3.41, 6.916, 2.472], [8.977, 5.919, 3.982], [4.084, 6.08, 7.915], [6.614, 2.341, 5.133], [9.061, 8.662, 5.428]], "Ta": [[3.643, 2.245, 1.908], [3.778, 3.743, 5.406], [8.851, 1.816, 0.494]], "Y": [[0.343, 9.79, 1.976], [1.475, 3.86, 9.415], [0.25, 0.523, 7.941], [8.449, 4.007, 7.739], [9.286, 2.744, 3.959], [2.976, 8.242, 5.406], [10.077, 7.209, 8.629], [5.657, 10.084, 9.538], [6.763, 10.028, 2.868], [6.015, 6.359, 4.704]]}}, "structure_relaxed_by_dft": {"cubic_cell_side_angstrom": 10.233, "positions_angstrom": {"N": [[10.16, 9.227, 4.23], [4.652, 1.932, 9.152], [3.696, 8.99, 10.184], [6.674, 4.066, 9.18], [4.775, 0.513, 1.952]], "O": [[6.954, 1.673, 0.039], [2.357, 3.148, 0.97], [1.959, 1.87, 8.36], [5.424, 6.452, 8.726], [6.63, 9.628, 7.672], [1.987, 4.264, 5.796], [6.556, 7.653, 3.026], [5.288, 8.504, 5.561], [0.766, 1.368, 3.496], [3.766, 2.335, 6.597], [7.042, 6.255, 0.632], [6.565, 8.82, 0.841], [3.406, 7.599, 7.709], [9.777, 6.239, 2.65], [2.325, 0.591, 1.505], [5.661, 3.664, 5.094], [5.839, 0.962, 5.642], [9.967, 4.863, 4.877], [9.991, 0.46, 10.117], [0.214, 7.934, 0.765], [3.482, 2.978, 3.707], [4.677, 6.779, 1.439], [0.296, 5.55, 0.04], [3.873, 6.451, 3.926], [2.057, 6.256, 1.904], [7.633, 9.467, 5.154], [1.365, 6.864, 5.768], [3.083, 8.559, 2.634], [9.415, 3.083, 1.691], [9.475, 8.757, 6.972], [7.628, 5.078, 3.844], [7.881, 2.825, 6.028], [0.184, 5.217, 7.486], [2.145, 10.17, 5.47], [7.224, 1.924, 3.714], [8.592, 0.536, 1.945], [10.12, 1.309, 5.868], [8.594, 7.097, 5.039], [9.544, 2.688, 9.003], [1.371, 8.917, 8.542], [8.04, 6.168, 8.429], [3.046, 5.091, 8.634], [4.419, 5.504, 6.399], [5.117, 3.233, 1.195], [3.659, 10.132, 7.812]], "Si": [[3.523, 9.711, 1.457], [6.299, 9.674, 6.125], [6.215, 7.368, 1.46], [0.519, 6.461, 1.36], [0.857, 5.391, 6.005], [2.969, 8.885, 8.708], [0.746, 0.39, 4.807], [6.753, 5.732, 9.35], [3.509, 1.545, 8.034], [5.775, 2.877, 9.952], [3.419, 6.936, 2.438], [8.98, 5.89, 3.995], [4.061, 6.076, 7.926], [6.62, 2.329, 5.153], [9.092, 8.664, 5.385]], "Ta": [[3.639, 2.251, 1.927], [3.753, 3.726, 5.437], [8.834, 1.849, 0.485]], "Y": [[0.353, 9.831, 1.951], [1.466, 3.858, 9.418], [0.233, 0.537, 7.926], [8.443, 4.014, 7.726], [9.301, 2.682, 3.929], [3.008, 8.239, 5.405], [10.015, 7.236, 8.67], [5.657, 10.075, 9.519], [6.767, 10.064, 2.848], [6.021, 6.368, 4.705]]}}, "run_times": ["a learned potential's quench at 7 K/ps in LAMMPS, 4 melts to a run, 4 runs (398 to 401 atoms): 3,044 to 3,088 s each on 4 vCPUs (Intel Xeon).", "a learned potential's quench of 6 small cells in LAMMPS (81 atoms): 269 s on 4 vCPUs (AMD EPYC).", "r²SCAN relaxation, 6 runs (78 to 81 atoms): 27 to 185 s each on 16 vCPUs (AMD EPYC, Intel Xeon).", "r²SCAN single point, 6 runs (78 to 81 atoms): 11 to 15 s each on 16 vCPUs (Intel Xeon).", "HSE06 single point, 6 runs (78 to 81 atoms): 28 to 38 s each on 16 vCPUs (Intel Xeon)."]}